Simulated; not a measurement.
{"series": "Local modes of N_O(-1) across hosts", "what_changes": "the host", "about": "These values are gathered from the members' own records, and the series may have further members that aren't given here. A pair of members is compared in the methods that have both. The methods disagree on it if two put it in opposite orders, each by more than any stated margin, and it's otherwise too close to tell if one is within that margin. Signs are counted likewise. A percentage is null where the mean size is within the margin. Agreement between methods doesn't show that they're right.", "quantities": [{"quantity": "the harmonic wavenumber of the highest local vibrational mode of the defect's light atoms and their neighbours, in cm⁻¹", "methods_and_checks": ["Plane-wave PAW DFT in VASP, by finite displacements, in cells of 64 to 224 sites. Each method relaxes the defect itself, on one fixed lattice. A mode counts as local only outside the host's phonon bands, so a defect with none may still vibrate faster than one whose mode lies in a gap between them. Another method's value is for the mode that is highest in r²SCAN, though it may not be that method's own highest. It's r²SCAN's value times their ratio, which may be from a smaller cell or fewer k-points. A small v is a vacancy. For modes of heavier atoms, r²SCAN passed a check against 45 measured lines in semiconductors, with none in an oxide. It found no mode for one. Its harmonic values of the rest were 2.0% off on average and 9% at worst, and its changes between defects in one host were 8% off, with the right sign in 269 of the 270 that were over 3%. HSE06 was about 2% off, and PBEsol and RPBE 3 to 4% too low."], "members": [{"member": "Hf₀.₅Zr₀.₅O₂ in hafnia's polar orthorhombic form, with Hf and Zr in alternate (001) planes", "note": "In r²SCAN no such mode was found."}, {"member": "anatase TiO₂", "note": "In r²SCAN it lies 3% above the host's phonon bands, but so near them that the longest longitudinal optical waves, which the cell lacks, may reach it. The light atom with the largest share is N (65%), which is nearest to Ti at 1.88 Å and Ti at 1.88 Å.", "r²SCAN": 908.0, "HSE06": 916.0, "PBEsol": 885.0, "RPBE": 900.0}, {"member": "bixbyite In₂O₃", "note": "In r²SCAN it lies 12% above the host's phonon bands. The light atom with the largest share is N (85%), which is nearest to In at 2.10 Å and In at 2.13 Å.", "r²SCAN": 702.0, "HSE06": 701.0, "PBEsol": 678.0, "RPBE": 699.0}, {"member": "bixbyite Sc₂O₃", "note": "In r²SCAN it lies 5% above the host's phonon bands, but so near them that the longest longitudinal optical waves, which the cell lacks, may reach it. The light atom with the largest share is N (59%), which is nearest to Sc at 2.04 Å and Sc at 2.06 Å.", "r²SCAN": 739.0, "HSE06": 746.0, "PBEsol": 715.0, "RPBE": 730.0}, {"member": "bixbyite Y₂O₃", "note": "In r²SCAN it lies 6% above the host's phonon bands. The light atom with the largest share is N (69%), which is nearest to Y at 2.21 Å and Y at 2.23 Å.", "r²SCAN": 657.0, "HSE06": 657.0, "PBEsol": 635.0, "RPBE": 649.0}, {"member": "crystalline InGaZnO₄, with Ga and Zn ordered in rows", "note": "In r²SCAN it lies 9% above the host's phonon bands. The light atom with the largest share is N (81%), which is nearest to Ga at 1.87 Å and Ga at 1.88 Å.", "r²SCAN": 762.0, "HSE06": 765.0, "PBEsol": 735.0, "RPBE": 751.0}, {"member": "cuprite Cu₂O", "note": "In r²SCAN it lies 9% above the host's phonon bands. The light atom with the largest share is N (79%), which is nearest to Cu at 1.81 Å and Cu at 1.81 Å.", "r²SCAN": 703.0, "HSE06": 704.0, "PBEsol": 692.0, "RPBE": 705.0}, {"member": "hafnon, HfSiO₄", "note": "In r²SCAN it lies 2% above the host's phonon bands, but so near them that the longest longitudinal optical waves, which the cell lacks, may reach it. The light atom with the largest share is N (51%), which is nearest to Si at 1.65 Å and Hf at 2.03 Å.", "r²SCAN": 1138.0, "HSE06": 1140.0, "PBEsol": 1119.0, "RPBE": 1137.0}, {"member": "hexagonal La₂O₃", "note": "In r²SCAN it lies 1% above the host's phonon bands, but so near them that the longest longitudinal optical waves, which the cell lacks, may reach it. The light atom with the largest share is N (57%), which is nearest to La at 2.33 Å and La at 2.33 Å.", "r²SCAN": 559.0, "HSE06": 566.0, "PBEsol": 542.0, "RPBE": 547.0}, {"member": "litharge-type SnO", "note": "In r²SCAN it lies 6% above the host's phonon bands. The light atom with the largest share is N (74%), which is nearest to Sn at 2.17 Å and Sn at 2.17 Å.", "r²SCAN": 568.0, "HSE06": 569.0, "PBEsol": 543.0, "RPBE": 553.0}, {"member": "monoclinic HfO₂", "note": "In r²SCAN no such mode was found."}, {"member": "monoclinic ZrO₂", "note": "In r²SCAN no such mode was found."}, {"member": "orthorhombic Si₂N₂O", "note": "In r²SCAN it lies 9% above the host's phonon bands. The light atom with the largest share is N (75%), which is nearest to Si at 1.62 Å and Si at 1.62 Å.", "r²SCAN": 1317.0, "HSE06": 1335.0, "PBEsol": 1281.0, "RPBE": 1263.0}, {"member": "rutile GeO₂", "note": "In r²SCAN it lies 16% above the host's phonon bands. The light atom with the largest share is N (84%), which is nearest to Ge at 1.82 Å and Ge at 1.82 Å.", "r²SCAN": 1000.0, "HSE06": 1004.0, "PBEsol": 979.0, "RPBE": 994.0}, {"member": "rutile SnO₂", "note": "In r²SCAN it lies 14% above the host's phonon bands. The light atom with the largest share is N (85%), which is nearest to Sn at 2.00 Å and Sn at 2.01 Å.", "r²SCAN": 882.0, "HSE06": 883.0, "PBEsol": 856.0, "RPBE": 869.0}, {"member": "wurtzite ZnO", "note": "In r²SCAN it lies 11% above the host's phonon bands. The light atom with the largest share is N (84%), which is nearest to Zn at 1.91 Å and Zn at 1.91 Å.", "r²SCAN": 646.0, "HSE06": 658.0, "PBEsol": 629.0, "RPBE": 642.0}, {"member": "α-Al₂O₃", "note": "In r²SCAN it lies 8% above the host's phonon bands. The light atom with the largest share is N (75%), which is nearest to Al at 1.82 Å and Al at 1.82 Å.", "r²SCAN": 950.0, "HSE06": 948.0, "PBEsol": 934.0, "RPBE": 946.0}, {"member": "α-quartz SiO₂", "note": "In r²SCAN it lies 7% above the host's phonon bands. The light atom with the largest share is N (74%), which is nearest to Si at 1.61 Å and Si at 1.62 Å.", "r²SCAN": 1318.0, "HSE06": 1336.0, "PBEsol": 1283.0, "RPBE": 1277.0}, {"member": "β-Ga₂O₃", "note": "In r²SCAN it lies 5% above the host's phonon bands, but so near them that the longest longitudinal optical waves, which the cell lacks, may reach it. The light atom with the largest share is N (74%), which is nearest to Ga at 1.85 Å and Ga at 1.94 Å.", "r²SCAN": 846.0, "HSE06": 844.0, "PBEsol": 818.0, "RPBE": 834.0}], "agreement": {"margin": 10.0, "all methods": {"on_each_member's_sign": {"agree": 16, "disagree": 0}, "on_each_pair's_order": {"agree": 116, "disagree": 0, "too_close_to_tell": 4}}, "HSE06 against r²SCAN": {"on_each_member's_sign": {"agree": 16, "disagree": 0}, "on_each_pair's_order": {"agree": 116, "disagree": 0, "too_close_to_tell": 4}, "mean_difference": 4.81, "mean_absolute_difference_as_percent_of_the_mean_size": 0.6, "mean_absolute_difference_in_changes_between_members_as_percent_of_their_mean_size": 2.6}, "PBEsol against r²SCAN": {"on_each_member's_sign": {"agree": 16, "disagree": 0}, "on_each_pair's_order": {"agree": 116, "disagree": 0, "too_close_to_tell": 4}, "mean_difference": -23.2, "mean_absolute_difference_as_percent_of_the_mean_size": 2.7, "mean_absolute_difference_in_changes_between_members_as_percent_of_their_mean_size": 2.8}, "RPBE against r²SCAN": {"on_each_member's_sign": {"agree": 16, "disagree": 0}, "on_each_pair's_order": {"agree": 116, "disagree": 0, "too_close_to_tell": 4}, "mean_difference": -12.4, "mean_absolute_difference_as_percent_of_the_mean_size": 1.5, "mean_absolute_difference_in_changes_between_members_as_percent_of_their_mean_size": 5.1}}}]}